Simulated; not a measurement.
{"formula": "BeHI", "space_group": "Cmc2_1", "property": "Bader charges", "method": {"name": "r²SCAN+rVV10, with Bader's analysis of the density", "program": "our DFT code", "known_error": "In our tests on over 100 crystals, our DFT code's and VASP's mean charges of an element differed by 0.01 e in the median, and by about 0.3 e at most, in perchlorates, where our DFT code's match a calculation with all the electrons."}, "notes": ["A Bader charge is not an oxidation state: in a salt it's usually smaller, and in an alloy it also counts how the atoms share the space.", "Our own script averages the atoms' charges, and gives any maximum of the density on a bond between two like atoms of a non-metal or metalloid to those atoms.", "The values leave out spin–orbit coupling.", "The remaining notes are on the crystal's structure and ground state.", "The gap in r²SCAN+rVV10 is typically 20 to 30% too narrow, by our tests."], "values": {"mean_charges_e": {"Be": 1.65, "H": -0.88, "I": -0.77}, "mean_basin_volumes_Å3": {"Be": 2.3, "H": 10.9, "I": 46.6}}, "structure": {"cell": {"a": 3.854, "b": 14.629, "c": 4.241}, "sites": [["Be", "4a", 0, 0.0489, 0], ["H", "4a", 0, 0.0352, 0.3334], ["I", "4a", 0, 0.3576, 0.3825]], "relaxed_in": "r²SCAN+rVV10", "starting_structure": "a guess, made by putting other elements into another crystal's structure, and relaxing or resizing it with learned potentials"}, "ground_state": {"method": "r²SCAN+rVV10", "program": "our DFT code", "energy_above_hull_meV_per_atom": 0, "magnetic_order": "none"}, "run_times": {"this_property": ["Our DFT code, r²SCAN+rVV10 single point with Bader charges (6 atoms, 336 k-points): 29 s on 4 vCPUs (Intel Xeon)."]}}